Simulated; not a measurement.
{"material": "amorphous La₅₅Si₃₆Y₉ oxynitride with 20% N", "family": "silicate, aluminate and oxynitride glasses", "design": {"Al": 0, "Mg": 0, "Sr": 0, "La": 55, "Y": 9, "Sc": 0, "Ta": 0, "Ti": 0, "nitrogen": 20}, "nominal_atomic_percent": {"La": 21.76, "Si": 14.24, "Y": 3.56, "O": 48.34, "N": 12.09}, "method": "One small cell of this glass, which a learned potential quenched from the melt. r²SCAN in the DFT code relaxed the atoms without spin, in a cell whose volume the potential had set, and HSE06 was run on the result. A gap lies between a cell's highest filled and lowest empty levels at Γ, so tail and defect states count. The formation energy is from the elements' crystals and O₂ and N₂ molecules, with no correction. The quench is many orders of magnitude faster than any real melt's, and the glass has no hydrogen or pores, so a deposited film may be denser or lighter. This composition may crystallise, unmix or lose nitrogen when it is really melted.", "check_against_measurements": "None of these values has been checked against measurements.", "atoms_in_the_cell": {"La": 18, "N": 9, "O": 40, "Si": 11, "Y": 3}, "shows_crystalline_order": false, "formation_energy_ev_per_atom": -3.094, "r2scan_gap_ev": 3.479, "hse06_gap_ev": 4.404, "relaxation": {"converged": true, "steps": 12, "energy_change_ev": -0.251, "largest_force_left_ev_per_angstrom": 0.047}, "structure_from_the_learned_potential": {"cubic_cell_side_angstrom": 10.703, "positions_angstrom": {"La": [[5.509, 0.738, 3.192], [0.875, 4.876, 7.177], [6.25, 2.267, 9.862], [5.773, 7.269, 4.251], [10.197, 2.171, 10.222], [7.679, 8.537, 1.227], [1.821, 10.193, 5.328], [9.96, 7.006, 3.965], [7.598, 4.932, 2.036], [3.281, 4.363, 3.737], [0.316, 9.98, 1.775], [0.243, 7.174, 10.299], [3.805, 2.733, 7.021], [2.835, 3.976, 10.372], [10.637, 2.96, 3.991], [2.665, 10.69, 9.334], [5.382, 10.036, 6.753], [8.01, 1.525, 6.143]], "N": [[5.882, 4.862, 3.559], [5.621, 6.949, 9.295], [3.308, 8.115, 5.666], [0.977, 9.983, 7.743], [7.035, 9.393, 9.0], [9.183, 0.628, 8.286], [9.502, 8.395, 8.371], [0.009, 4.651, 9.687], [8.236, 4.896, 8.163]], "O": [[4.754, 5.024, 5.981], [10.553, 1.035, 5.941], [9.679, 3.765, 6.11], [1.649, 0.949, 3.207], [1.672, 3.421, 2.14], [8.538, 6.248, 5.921], [3.392, 0.504, 6.718], [1.671, 1.312, 0.558], [8.293, 3.618, 10.534], [2.01, 3.458, 5.469], [5.049, 2.667, 4.894], [4.237, 8.999, 8.553], [2.942, 4.795, 8.2], [1.926, 8.997, 0.332], [5.331, 4.415, 10.545], [1.51, 6.109, 4.724], [6.13, 1.628, 7.654], [3.511, 6.25, 0.233], [6.664, 0.011, 5.053], [7.178, 3.887, 5.891], [8.601, 6.294, 10.459], [9.873, 1.624, 1.778], [5.01, 9.211, 3.002], [5.889, 6.666, 1.272], [5.152, 9.252, 0.267], [9.313, 9.963, 10.582], [7.788, 7.198, 3.084], [3.549, 6.692, 3.291], [0.969, 1.839, 8.352], [8.284, 2.021, 3.753], [10.701, 8.496, 5.779], [5.989, 7.689, 6.596], [9.591, 4.821, 3.194], [7.108, 1.39, 1.442], [1.726, 8.507, 3.4], [3.847, 2.088, 2.05], [8.6, 10.236, 2.651], [3.92, 2.124, 9.427], [1.15, 7.202, 7.899], [10.102, 7.862, 1.643]], "Si": [[2.245, 1.872, 1.992], [8.986, 4.88, 9.671], [5.152, 6.046, 10.657], [8.44, 4.746, 6.519], [2.497, 7.391, 4.391], [0.204, 8.487, 7.397], [5.808, 4.134, 5.039], [0.051, 0.705, 7.545], [5.557, 8.669, 9.517], [8.747, 9.813, 9.029], [8.435, 1.133, 2.386]], "Y": [[3.65, 8.166, 1.553], [7.61, 7.144, 7.972], [4.011, 6.823, 7.414]]}}, "structure_relaxed_by_dft": {"cubic_cell_side_angstrom": 10.703, "positions_angstrom": {"La": [[5.642, 0.706, 3.24], [0.819, 4.886, 7.177], [6.057, 2.221, 9.957], [5.921, 7.238, 4.342], [10.059, 2.043, 10.219], [7.639, 8.517, 1.227], [1.8, 10.212, 5.336], [9.988, 6.917, 3.908], [7.588, 4.873, 1.967], [3.296, 4.446, 3.767], [0.321, 9.959, 1.81], [0.287, 7.202, 10.302], [3.788, 2.747, 7.026], [2.614, 3.99, 10.339], [10.677, 2.938, 3.919], [2.591, 10.693, 9.317], [5.305, 9.981, 6.758], [7.935, 1.566, 6.187]], "N": [[5.933, 4.829, 3.606], [5.551, 6.925, 9.343], [3.319, 8.222, 5.714], [0.92, 10.013, 7.698], [7.04, 9.311, 9.049], [9.124, 0.614, 8.259], [9.507, 8.405, 8.39], [0.129, 4.634, 9.8], [8.712, 5.066, 8.0]], "O": [[4.755, 5.008, 5.996], [10.487, 1.118, 5.927], [9.732, 4.073, 5.755], [1.692, 0.886, 3.184], [1.889, 3.337, 2.154], [8.245, 6.356, 5.752], [3.342, 0.52, 6.707], [1.617, 1.286, 0.538], [8.279, 3.612, 10.312], [2.012, 3.44, 5.437], [5.135, 2.63, 4.96], [4.211, 9.04, 8.641], [2.913, 4.807, 8.172], [1.928, 9.015, 0.366], [5.249, 4.401, 10.6], [1.603, 6.123, 4.775], [6.06, 1.618, 7.766], [3.409, 6.233, 0.3], [6.723, 0.0, 5.182], [7.173, 3.915, 6.038], [8.617, 6.264, 10.398], [9.898, 1.617, 1.836], [5.18, 9.197, 3.03], [5.793, 6.665, 1.303], [5.199, 9.254, 0.323], [9.301, 10.034, 10.582], [7.835, 7.092, 2.984], [3.647, 6.759, 3.385], [0.853, 1.889, 8.332], [8.226, 2.037, 3.746], [0.002, 8.409, 5.777], [5.943, 7.675, 6.68], [9.686, 4.802, 2.967], [7.176, 1.487, 1.391], [1.768, 8.511, 3.422], [3.934, 1.705, 1.9], [8.485, 10.266, 2.651], [3.766, 2.148, 9.414], [1.159, 7.226, 7.936], [10.118, 7.881, 1.66]], "Si": [[2.33, 1.756, 1.951], [9.121, 4.88, 9.625], [5.052, 6.025, 10.703], [8.471, 4.885, 6.368], [2.551, 7.438, 4.448], [0.192, 8.479, 7.392], [5.838, 4.116, 5.087], [10.687, 0.731, 7.514], [5.532, 8.653, 9.56], [8.719, 9.809, 9.035], [8.439, 1.163, 2.39]], "Y": [[3.714, 8.2, 1.635], [7.604, 7.136, 8.036], [3.977, 6.808, 7.439]]}}, "run_times": ["a learned potential's quench at 7 K/ps in LAMMPS, 4 melts to a run, 4 runs (397 to 399 atoms): 4,407 to 4,585 s each on 4 vCPUs (AMD EPYC).", "a learned potential's quench of 6 small cells in LAMMPS (81 atoms): 234 s on 4 vCPUs (AMD EPYC).", "r²SCAN relaxation, 6 runs (78 to 81 atoms): 48 to 103 s each on 16 vCPUs (AMD EPYC).", "r²SCAN single point, 6 runs (78 to 81 atoms): 11 to 14 s each on 16 vCPUs (AMD EPYC).", "HSE06 single point, 6 runs (78 to 81 atoms): 20 to 31 s each on 16 vCPUs (AMD EPYC, Intel Xeon)."]}